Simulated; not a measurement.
{"step": "CHCHCHC* → CCHCHC* + H*", "face": "IrAl(110)", "method": "r²SCAN+rVV10 single points in two plane-wave PAW programs, our DFT code and VASP 6.6.1 (at 600 eV, mostly on its GW or hard potentials, with real-space projectors and from a rough start in RPBE), on a saddle and the minima on its two sides, as rev-vdW-DF2 made them from a learned potential's path. They share the slab of 64 atoms, the k-mesh and the smearing. Both values are without spin, so that they can be compared. rev-vdW-DF2 found no moment at the saddle, though r²SCAN may have a lower, magnetic state. The minima needn't be the lowest states of the reactants and products, and a star marks what is adsorbed. This tests the programs, and says nothing of the functional's own error.", "bonded": {"before": "C to 1 Al and 2 Ir; C to 1 Al and 1 Ir", "top": "C to 1 Al and 2 Ir (×2); H to 1 Ir", "after": "C to 1 Al and 2 Ir (×2); H to 1 Ir"}, "top_above_the_minimum_before_it_eV": {"our DFT code": 0.276, "VASP": 0.273, "difference": "0.003 eV, 1.1% of their mean size"}, "top_above_the_minimum_after_it_eV": {"our DFT code": 0.462, "VASP": 0.464, "difference": "0.002 eV, 0.4% of their mean size"}, "run_times": ["r²SCAN+rVV10 single point on a slab in our DFT code, with a search for lower electronic states, 3 runs (71 atoms): 102 to 363 s each on 16 vCPUs (AMD EPYC, Intel Xeon)."]}